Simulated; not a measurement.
{"material": "Fd-3m La₂Zr₂O₇(110) on F-43m GaP(110)", "family": "junctions of semiconductors and insulators", "design": {"substrate": "GaP", "film": "La2Zr2O7", "fit": 1}, "method": "One abrupt interface between two stoichiometric slabs in vacuum, at 0 K, with the film strained to the substrate. Indices are on the axes of each space group's standard setting. Each crystal was relaxed beforehand in r²SCAN+rVV10 in VASP. The learned potential PET-MAD ranked its faces and endings, and with D3 chose the arrangement, and but for magnetic metals and some other magnets set the film's thinning and inner displacements and each slab's far face, which DFT holds as they are. r²SCAN+rVV10 in our DFT code (PAW, 480 eV, dipole correction) relaxed up to 6 Å on each side of the interface, and the same atoms of each slab alone, for up to three pairs of endings. The values are those of the pair with the highest work of separation less the cost of its two cuts, which is the potential's less what the bare slabs gain in DFT. Band edges are those of the unstrained bulk crystals in HSE06, plus any spin–orbit shift from r²SCAN in VASP, lined up by the atoms' potentials in each slab's middle, and followed to the interface along any field there.", "check_against_measurements": {"summary": "The valence offsets were compared with published measurements on 103 pairs, whatever face was measured, and the conduction offsets on 40, many of them derived from measured gaps. They were 0.91 and 0.93 eV off (root mean square). Half of the valence offsets were within 0.38 eV, but 19 missed by over 1 eV, and the worst by 3.9 eV. Sorted afterwards, those with a face that is said to be made neutral by a partly filled plane, or with a warning of a field, did no better than predicting no change, and those with a gap of over 6 eV were about 1.2 eV off. The work and the dipole are unchecked. About a fifth of the library was added after this comparison: most of its magnets, ordered alloys and semimetals, every crystal of over 24 atoms, and those with Pr, Nd or a noble gas.", "properties": {"valence offset": {"bar": "missed, with a mean error in a change of 0.92 eV, against a bar of 0.35 and 1.76 for predicting no change", "least_change_taken_as_resolved": "0.95 eV"}, "conduction offset": {"bar": "missed, with a mean error in a change of 0.70 eV, against a bar of 0.35 and 1.42 for predicting no change", "least_change_taken_as_resolved": "0.95 eV"}}}, "known_limit": "Our DFT code often warns that a k-mesh, which is shifted off Γ, lacks the crystal's symmetry. For 107 bulk crystals with that warning, the HSE06 gaps were within 0.1 eV of VASP's. Its effect on the slabs is untested.", "warnings": ["Nothing tests how far the two crystals would react in time, or whether this interface could be grown. Other faces, endings or oxygen contents can give very different values."], "caution": "Some of these results are doubtful; see the notes after them.", "substrate": {"formula": "GaP", "space_group": "F-43m", "lattice_lengths_A": [5.434, 5.434, 5.434], "face": "(110)", "cells_in_the_ending": 1, "outer_planes_before_relaxing": "GaP, GaP at 1.9 Å", "on_the_relaxed_bare_face": "each element's outermost atom lies at a depth of 0.0 Å for P and 0.6 Å for Ga", "hse06_gap_eV": 2.21, "r2scan_rvv10_gap_without_spin_orbit_coupling_eV": 1.79, "spin_orbit_coupling_included": true, "bare_ionisation_energy_eV": 5.75, "bare_electron_affinity_eV": 3.54}, "film": {"formula": "La2Zr2O7", "space_group": "Fd-3m", "lattice_lengths_A": [10.784, 10.784, 10.784], "face": "(110)", "cells_in_the_ending": 1, "outer_planes_before_relaxing": "O₂, LaZr at 0.3 Å, O₂ at 0.7 Å, La₂Zr₂O₆ at 2.2 Å (the cut goes through a plane of O₄, and leaves it partly filled, with O₂)", "on_the_relaxed_bare_face": "each element's outermost atom lies at a depth of 0.0 Å for O, 0.2 Å for La and 0.3 Å for Zr", "note": "The lattice lengths are the unstrained crystal's, and the bare levels the strained film's.", "hse06_gap_eV": 5.55, "r2scan_rvv10_gap_without_spin_orbit_coupling_eV": 4.49, "spin_orbit_coupling_included": true, "bare_ionisation_energy_eV": 6.65, "bare_electron_affinity_eV": 1.1}, "fit": "1 cell of La₂Zr₂O₇(110) on 4 of GaP(110), with [1-10] along [1-10], in 83.5 Å² and 190 atoms; the film is strained by +0.8% and +0.8% in the plane and −0.4% along its normal", "values": {"valence_offset_eV": -2.64, "conduction_offset_eV": 0.69, "work_of_separation_J_per_m2": 0.89, "shortest_distance_across_A": 1.92, "interface_dipole_eV": -1.74, "alignment": "straddling (type I), with the lower conduction edge in GaP and the higher valence edge in GaP"}, "standard_errors": {}, "definitions": {"valence_offset_eV": "The film's valence edge less the substrate's.", "conduction_offset_eV": "The film's conduction edge less the substrate's.", "work_of_separation_J_per_m2": "The energy to part the interface into two relaxed slabs, with the film still strained.", "shortest_distance_across_A": "The shortest distance between an atom of the substrate and one of the film.", "interface_dipole_eV": "How far joining raises the film's levels against the substrate's, from where a common vacuum level puts them."}, "search": ["the learned potential PET-MAD, with D3's dispersion, relaxed 32 placings, and has a work of separation of 0.84 J/m² for this one", "GaP ends, before relaxing and in one cell of its face, in GaP, GaP at 1.9 Å", "La₂Zr₂O₇ ends, before relaxing and in one cell of its face, in O₂, LaZr at 0.3 Å, O₂ at 0.7 Å, La₂Zr₂O₆ at 2.2 Å (the cut goes through a plane of O₄, and leaves it partly filled, with O₂)"], "other_endings": [], "bonding": "shortest distance across 1.92 Å (O–Ga, the film's atom first); contacts within 1.17 times their covalent radii and 0.7 Å of both atoms' shortest: O–Ga 2.4 per nm² at 1.92 Å, Zr–P 1.2 per nm² at 2.95 Å, La–P 1.2 per nm² at 2.96 Å", "structure": {"cell_A": [[7.685, 0.0, 0.0], [0.0, 10.869, 0.0], [0.0, 0.0, 51.84]], "symbols": "Ga P Ga P Ga P Ga P Ga P Ga P Ga P Ga P Ga P Ga P Ga P Ga P Ga P Ga P Ga P Ga P Ga P Ga P Ga P Ga P Ga P Ga P Ga P Ga P Ga P Ga P Ga P Ga P Ga P Ga P Ga P Ga P Ga P Ga P Ga P Ga P Ga P Ga P Ga P Ga P O O La Zr O O La La Zr Zr O O O O O O O O O O La La Zr Zr O O O O La La Zr Zr O O O O O O O O O O La La Zr Zr O O O O La La Zr Zr O O O O O O O O O O La La Zr Zr O O O O La La Zr Zr O O O O O O O O O O La La Zr Zr O O O O La La Zr Zr O O O O O O O O La Zr O O", "substrate_atoms": 80, "positions_from_the_learned_potential_A": [[1.92, 2.34, 7.17], [7.68, 1.2, 6.57], [7.68, 0.0, 8.62], [1.92, 4.08, 8.7], [1.92, 2.7, 10.63], [7.68, 1.34, 10.59], [0.0, 0.0, 12.53], [1.92, 4.08, 12.53], [1.92, 2.72, 14.45], [0.0, 1.36, 14.45], [0.0, 0.0, 16.37], [1.92, 4.08, 16.37], [1.92, 2.72, 18.29], [0.0, 1.36, 18.29], [7.68, 10.86, 20.17], [1.92, 4.09, 20.21], [1.92, 2.79, 22.18], [7.68, 1.44, 22.05], [0.05, 10.6, 23.52], [1.92, 3.77, 24.25], [1.92, 7.77, 7.17], [7.68, 6.64, 6.57], [7.68, 5.44, 8.62], [1.92, 9.51, 8.7], [1.92, 8.14, 10.63], [7.68, 6.77, 10.59], [0.0, 5.43, 12.53], [1.92, 9.51, 12.53], [1.92, 8.15, 14.45], [0.0, 6.79, 14.45], [0.0, 5.43, 16.37], [1.92, 9.51, 16.37], [1.92, 8.15, 18.29], [0.0, 6.79, 18.29], [7.68, 5.43, 20.22], [1.92, 9.5, 20.2], [1.92, 8.08, 22.07], [0.01, 6.72, 22.2], [0.07, 5.17, 24.07], [1.92, 9.4, 24.06], [5.76, 2.34, 7.17], [3.84, 1.2, 6.57], [3.84, 0.0, 8.62], [5.76, 4.08, 8.7], [5.77, 2.7, 10.63], [3.84, 1.34, 10.59], [3.84, 0.0, 12.53], [5.76, 4.08, 12.53], [5.76, 2.72, 14.45], [3.84, 1.36, 14.45], [3.84, 0.0, 16.37], [5.76, 4.08, 16.37], [5.76, 2.72, 18.29], [3.84, 1.36, 18.29], [3.86, 10.86, 20.17], [5.76, 4.06, 20.25], [5.76, 2.81, 22.3], [3.84, 1.44, 22.04], [3.79, 10.6, 23.52], [5.76, 3.94, 24.35], [5.76, 7.77, 7.17], [3.84, 6.64, 6.57], [3.84, 5.44, 8.62], [5.76, 9.51, 8.7], [5.77, 8.14, 10.63], [3.84, 6.77, 10.59], [3.84, 5.43, 12.53], [5.76, 9.51, 12.53], [5.76, 8.15, 14.45], [3.84, 6.79, 14.45], [3.84, 5.43, 16.37], [5.76, 9.51, 16.37], [5.76, 8.15, 18.29], [3.84, 6.79, 18.29], [3.85, 5.43, 20.22], [5.77, 9.47, 20.22], [5.77, 8.06, 22.11], [3.84, 6.72, 22.2], [3.77, 5.17, 24.07], [5.76, 9.56, 24.0], [0.21, 6.02, 45.26], [3.61, 6.01, 45.27], [5.76, 7.47, 45.04], [1.92, 7.13, 44.95], [3.42, 8.67, 44.73], [0.4, 8.67, 44.73], [3.86, 4.59, 43.27], [7.65, 4.59, 43.28], [3.74, 9.85, 43.1], [0.08, 9.84, 43.1], [5.75, 6.16, 43.24], [1.91, 3.4, 43.12], [1.91, 10.75, 43.14], [5.76, 9.22, 43.32], [1.92, 6.44, 43.13], [5.75, 3.08, 43.21], [3.51, 8.62, 41.57], [4.21, 0.53, 41.79], [7.3, 0.53, 41.79], [0.31, 8.62, 41.57], [1.91, 1.87, 41.47], [5.75, 7.2, 41.23], [1.91, 7.21, 41.22], [5.76, 1.96, 41.45], [0.3, 5.96, 40.97], [7.34, 3.22, 40.94], [4.17, 3.22, 40.95], [3.52, 5.97, 40.97], [7.68, 10.02, 39.41], [3.83, 10.02, 39.42], [7.68, 4.59, 39.42], [3.83, 4.59, 39.41], [1.91, 0.5, 39.41], [5.76, 8.67, 39.41], [5.76, 5.46, 39.41], [1.91, 3.72, 39.42], [5.76, 0.99, 39.42], [1.91, 8.18, 39.41], [7.35, 3.23, 37.84], [0.33, 5.95, 37.84], [3.5, 5.95, 37.84], [4.16, 3.23, 37.84], [5.76, 7.3, 37.52], [1.91, 1.87, 37.52], [5.75, 1.87, 37.52], [1.91, 7.31, 37.52], [4.16, 0.51, 37.19], [3.5, 8.66, 37.19], [0.32, 8.66, 37.19], [7.35, 0.52, 37.19], [3.83, 4.59, 35.62], [7.68, 4.59, 35.62], [3.83, 10.02, 35.62], [7.68, 10.02, 35.62], [5.76, 5.94, 35.62], [1.91, 3.24, 35.62], [1.91, 0.02, 35.61], [5.76, 9.15, 35.62], [1.91, 6.43, 35.62], [5.75, 2.75, 35.62], [3.5, 8.66, 34.04], [4.17, 0.51, 34.04], [7.35, 0.52, 34.04], [0.32, 8.66, 34.04], [1.91, 1.87, 33.72], [5.76, 7.31, 33.72], [1.91, 7.31, 33.72], [5.76, 1.87, 33.72], [0.32, 5.95, 33.39], [7.35, 3.23, 33.39], [4.17, 3.23, 33.39], [3.5, 5.95, 33.39], [7.68, 10.02, 31.82], [3.83, 10.02, 31.82], [7.68, 4.59, 31.82], [3.83, 4.59, 31.82], [1.91, 0.5, 31.82], [5.76, 8.67, 31.82], [5.76, 5.46, 31.82], [1.91, 3.72, 31.82], [5.76, 0.99, 31.82], [1.91, 8.18, 31.82], [7.34, 3.25, 30.28], [0.31, 5.96, 30.25], [3.51, 5.97, 30.26], [4.17, 3.25, 30.27], [5.75, 7.14, 30.01], [1.92, 1.93, 29.83], [5.76, 1.97, 29.84], [1.91, 7.2, 29.98], [4.17, 0.57, 29.56], [3.53, 8.64, 29.68], [0.3, 8.64, 29.68], [7.34, 0.57, 29.55], [3.89, 4.49, 27.82], [7.63, 4.51, 27.84], [3.75, 9.93, 28.22], [0.08, 9.93, 28.22], [5.75, 6.07, 27.98], [1.92, 3.44, 28.14], [1.91, 10.82, 28.08], [5.76, 9.43, 27.91], [1.92, 6.47, 28.0], [5.76, 3.03, 28.04], [3.47, 8.64, 26.69], [0.36, 8.64, 26.69], [5.75, 7.62, 26.21], [1.91, 7.36, 26.23], [0.22, 6.16, 25.71], [3.62, 6.16, 25.7]], "relaxed_positions_A": [[1.92, 2.34, 7.17], [7.68, 1.2, 6.57], [7.68, 0.0, 8.62], [1.92, 4.08, 8.7], [1.92, 2.7, 10.63], [7.68, 1.34, 10.59], [0.0, 0.0, 12.53], [1.92, 4.08, 12.53], [1.92, 2.72, 14.45], [0.0, 1.36, 14.45], [0.0, 0.0, 16.37], [1.92, 4.08, 16.37], [1.92, 2.72, 18.29], [0.0, 1.36, 18.29], [7.67, 10.85, 20.18], [1.92, 4.1, 20.21], [1.92, 2.79, 22.17], [7.69, 1.44, 22.04], [0.06, 10.6, 23.53], [1.92, 3.77, 24.26], [1.92, 7.77, 7.17], [7.68, 6.64, 6.57], [7.68, 5.44, 8.62], [1.92, 9.51, 8.7], [1.92, 8.14, 10.63], [7.68, 6.77, 10.59], [0.0, 5.43, 12.53], [1.92, 9.51, 12.53], [1.92, 8.15, 14.45], [0.0, 6.79, 14.45], [0.0, 5.43, 16.37], [1.92, 9.51, 16.37], [1.92, 8.15, 18.29], [0.0, 6.79, 18.29], [7.67, 5.44, 20.23], [1.92, 9.49, 20.21], [1.92, 8.07, 22.1], [0.0, 6.72, 22.23], [0.06, 5.16, 24.1], [1.92, 9.39, 24.09], [5.76, 2.34, 7.17], [3.84, 1.2, 6.57], [3.84, 0.0, 8.62], [5.76, 4.08, 8.7], [5.77, 2.7, 10.63], [3.84, 1.34, 10.59], [3.84, 0.0, 12.53], [5.76, 4.08, 12.53], [5.76, 2.72, 14.45], [3.84, 1.36, 14.45], [3.84, 0.0, 16.37], [5.76, 4.08, 16.37], [5.76, 2.72, 18.29], [3.84, 1.36, 18.29], [3.85, 10.85, 20.18], [5.76, 4.06, 20.25], [5.76, 2.81, 22.28], [3.84, 1.44, 22.04], [3.78, 10.6, 23.53], [5.76, 3.91, 24.34], [5.76, 7.77, 7.17], [3.84, 6.64, 6.57], [3.84, 5.44, 8.62], [5.76, 9.51, 8.7], [5.77, 8.14, 10.63], [3.84, 6.77, 10.59], [3.84, 5.43, 12.53], [5.76, 9.51, 12.53], [5.76, 8.15, 14.45], [3.84, 6.79, 14.45], [3.84, 5.43, 16.37], [5.76, 9.51, 16.37], [5.76, 8.15, 18.29], [3.84, 6.79, 18.29], [3.85, 5.44, 20.23], [5.76, 9.47, 20.23], [5.76, 8.07, 22.14], [3.84, 6.72, 22.23], [3.78, 5.16, 24.1], [5.76, 9.58, 24.03], [0.21, 6.04, 45.29], [3.62, 6.04, 45.3], [5.77, 7.5, 45.06], [1.92, 7.16, 44.98], [3.43, 8.7, 44.75], [0.4, 8.7, 44.76], [3.86, 4.62, 43.3], [7.66, 4.62, 43.3], [3.75, 9.87, 43.13], [0.09, 9.87, 43.13], [5.76, 6.18, 43.27], [1.91, 3.42, 43.15], [1.92, 10.78, 43.17], [5.76, 9.25, 43.34], [1.92, 6.46, 43.16], [5.76, 3.11, 43.24], [3.52, 8.65, 41.6], [4.21, 0.56, 41.82], [7.31, 0.56, 41.82], [0.31, 8.65, 41.6], [1.92, 1.89, 41.5], [5.76, 7.23, 41.25], [1.92, 7.24, 41.24], [5.76, 1.99, 41.48], [0.3, 5.99, 41.0], [7.34, 3.25, 40.97], [4.18, 3.25, 40.97], [3.53, 5.99, 41.0], [7.68, 10.05, 39.44], [3.84, 10.05, 39.44], [7.68, 4.61, 39.44], [3.84, 4.61, 39.44], [1.92, 0.53, 39.44], [5.76, 8.7, 39.44], [5.76, 5.48, 39.44], [1.92, 3.75, 39.45], [5.76, 1.02, 39.44], [1.91, 8.21, 39.44], [7.35, 3.25, 37.87], [0.33, 5.97, 37.87], [3.51, 5.98, 37.87], [4.17, 3.25, 37.87], [5.76, 7.33, 37.54], [1.92, 1.9, 37.54], [5.76, 1.9, 37.54], [1.92, 7.33, 37.54], [4.17, 0.54, 37.22], [3.51, 8.69, 37.22], [0.33, 8.69, 37.22], [7.35, 0.54, 37.22], [3.84, 4.62, 35.65], [7.68, 4.61, 35.65], [3.84, 10.05, 35.65], [7.68, 10.05, 35.65], [5.76, 5.97, 35.65], [1.92, 3.26, 35.65], [1.92, 0.05, 35.64], [5.76, 9.18, 35.65], [1.92, 6.45, 35.65], [5.76, 2.77, 35.64], [3.51, 8.69, 34.07], [4.17, 0.54, 34.07], [7.35, 0.54, 34.07], [0.32, 8.69, 34.07], [1.92, 1.9, 33.75], [5.76, 7.33, 33.75], [1.91, 7.33, 33.75], [5.76, 1.9, 33.75], [0.32, 5.98, 33.42], [7.35, 3.25, 33.42], [4.17, 3.25, 33.42], [3.51, 5.98, 33.42], [7.68, 10.05, 31.85], [3.84, 10.05, 31.85], [7.68, 4.61, 31.85], [3.84, 4.61, 31.85], [1.92, 0.53, 31.85], [5.76, 8.7, 31.85], [5.76, 5.48, 31.84], [1.92, 3.75, 31.85], [5.76, 1.02, 31.85], [1.91, 8.21, 31.85], [7.35, 3.27, 30.3], [0.32, 5.98, 30.27], [3.51, 5.98, 30.27], [4.17, 3.27, 30.3], [5.76, 7.21, 30.01], [1.92, 1.92, 29.85], [5.76, 1.98, 29.86], [1.92, 7.23, 30.0], [4.18, 0.58, 29.57], [3.53, 8.66, 29.71], [0.3, 8.66, 29.71], [7.33, 0.58, 29.57], [3.88, 4.54, 27.94], [7.64, 4.54, 27.94], [3.76, 9.94, 28.23], [0.07, 9.94, 28.23], [5.76, 6.09, 28.02], [1.92, 3.44, 28.16], [1.92, 10.82, 28.13], [5.76, 9.35, 27.99], [1.92, 6.48, 28.03], [5.76, 3.05, 28.08], [3.47, 8.65, 26.7], [0.37, 8.65, 26.7], [5.76, 7.59, 26.22], [1.92, 7.36, 26.24], [0.21, 6.16, 25.74], [3.63, 6.16, 25.74]], "largest_force_eV_per_A": 0.071}, "notes_on_the_results": {"warnings": ["La₂Zr₂O₇'s bare levels, and so the dipole, are those of its partly filled plane, and may be far from a real surface's. So may the line-up, where the crystals hardly bond."]}, "run_times": ["structure search with the learned potential PET-MAD and D3 (190 atoms): 500 s on 16 vCPUs (AMD EPYC).", "r²SCAN+rVV10 potentials and edges of a bulk crystal in our DFT code, 2 runs (2 to 22 atoms): 3 to 9 s each on 16 vCPUs (AMD EPYC).", "HSE06 band edges of a bulk crystal in our DFT code (2 atoms): 8 s on 16 vCPUs (Intel Xeon).", "HSE06 band edges of a bulk crystal in our DFT code (22 atoms): 13 s on 60 vCPUs (AMD EPYC).", "r²SCAN+rVV10 relaxation of a slab in our DFT code, 3 runs (80 to 190 atoms): 51 to 425 s each on 16 vCPUs (AMD EPYC).", "r²SCAN+rVV10 single point of a slab in our DFT code, 3 runs (80 to 190 atoms): 29 to 203 s each on 16 vCPUs (AMD EPYC)."]}